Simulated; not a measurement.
{"material": "R-3 BaSnF₆(01-12) on F-43m TiCoSb(110)", "family": "junctions of semiconductors and insulators", "design": {"substrate": "TiCoSb", "film": "BaSnF6", "fit": 1}, "method": "One abrupt interface between two stoichiometric slabs in vacuum, at 0 K, with the film strained to the substrate. Indices are on the axes of each space group's standard setting. Each crystal was relaxed beforehand in r²SCAN+rVV10 in VASP. The learned potential PET-MAD ranked its faces and endings, and with D3 chose the arrangement, and but for magnetic metals and some other magnets set the film's thinning and inner displacements and each slab's far face, which DFT holds as they are. r²SCAN+rVV10 in our DFT code (PAW, 480 eV, dipole correction) relaxed up to 6 Å on each side of the interface, and the same atoms of each slab alone, for up to three pairs of endings. The values are those of the pair with the highest work of separation less the cost of its two cuts, which is the potential's less what the bare slabs gain in DFT. Band edges are those of the unstrained bulk crystals in HSE06, plus any spin–orbit shift from r²SCAN in VASP, lined up by the atoms' potentials in each slab's middle, and followed to the interface along any field there.", "check_against_measurements": {"summary": "The valence offsets were compared with published measurements on 103 pairs, whatever face was measured, and the conduction offsets on 40, many of them derived from measured gaps. They were 0.91 and 0.93 eV off (root mean square). Half of the valence offsets were within 0.38 eV, but 19 missed by over 1 eV, and the worst by 3.9 eV. Sorted afterwards, those with a face that is said to be made neutral by a partly filled plane, or with a warning of a field, did no better than predicting no change, and those with a gap of over 6 eV were about 1.2 eV off. The work and the dipole are unchecked. About a fifth of the library was added after this comparison: most of its magnets, ordered alloys and semimetals, every crystal of over 24 atoms, and those with Pr, Nd or a noble gas.", "properties": {"valence offset": {"bar": "missed, with a mean error in a change of 0.92 eV, against a bar of 0.35 and 1.76 for predicting no change", "least_change_taken_as_resolved": "0.95 eV"}, "conduction offset": {"bar": "missed, with a mean error in a change of 0.70 eV, against a bar of 0.35 and 1.42 for predicting no change", "least_change_taken_as_resolved": "0.95 eV"}}}, "known_limit": "Our DFT code often warns that a k-mesh, which is shifted off Γ, lacks the crystal's symmetry. For 107 bulk crystals with that warning, the HSE06 gaps were within 0.1 eV of VASP's. Its effect on the slabs is untested.", "warnings": ["Nothing tests how far the two crystals would react in time, or whether this interface could be grown. Other faces, endings or oxygen contents can give very different values."], "caution": "Some of these results are doubtful; see the notes after them.", "substrate": {"formula": "TiCoSb", "space_group": "F-43m", "lattice_lengths_A": [5.84, 5.84, 5.84], "face": "(110)", "cells_in_the_ending": 1, "outer_planes_before_relaxing": "TiCoSb, TiCoSb at 2.1 Å", "on_the_relaxed_bare_face": "each element's outermost atom lies at a depth of 0.0 Å for Sb, 0.4 Å for Ti and 0.4 Å for Co", "hse06_gap_eV": 1.4, "r2scan_rvv10_gap_without_spin_orbit_coupling_eV": 1.21, "spin_orbit_coupling_included": true, "bare_ionisation_energy_eV": 4.84, "bare_electron_affinity_eV": 3.44}, "film": {"formula": "BaSnF6", "space_group": "R-3", "lattice_lengths_A": [7.32, 7.32, 7.318], "face": "(01-12)", "cells_in_the_ending": 1, "outer_planes_before_relaxing": "F, F at 0.9 Å, F at 1.3 Å, BaSn at 1.8 Å", "on_the_relaxed_bare_face": "each element's outermost atom lies at a depth of 0.0 Å for F, 1.6 Å for Sn and 1.9 Å for Ba", "note": "The lattice lengths are the unstrained crystal's, and the bare levels the strained film's.", "hse06_gap_eV": 7.75, "r2scan_rvv10_gap_without_spin_orbit_coupling_eV": 6.27, "spin_orbit_coupling_included": true, "bare_ionisation_energy_eV": 11.08, "bare_electron_affinity_eV": 3.33}, "fit": "2 cells of BaSnF₆(01-12) on 3 of TiCoSb(110), with [2-1-10] along [1-1-2], in 72.3 Å² and 195 atoms; the film is strained by +3.6% and −2.3% in the plane and −0.7% along its normal", "values": {"valence_offset_eV": -5.99, "conduction_offset_eV": 0.36, "work_of_separation_J_per_m2": 1.56, "shortest_distance_across_A": 1.92, "interface_dipole_eV": 0.25, "alignment": "straddling (type I), with the lower conduction edge in TiCoSb and the higher valence edge in TiCoSb"}, "standard_errors": {}, "definitions": {"valence_offset_eV": "The film's valence edge less the substrate's.", "conduction_offset_eV": "The film's conduction edge less the substrate's.", "work_of_separation_J_per_m2": "The energy to part the interface into two relaxed slabs, with the film still strained.", "shortest_distance_across_A": "The shortest distance between an atom of the substrate and one of the film.", "interface_dipole_eV": "How far joining raises the film's levels against the substrate's, from where a common vacuum level puts them."}, "search": ["the learned potential PET-MAD, with D3's dispersion, relaxed 32 placings, and has a work of separation of 1.72 J/m² for this one", "TiCoSb ends, before relaxing and in one cell of its face, in TiCoSb, TiCoSb at 2.1 Å", "BaSnF₆ ends, before relaxing and in one cell of its face, in F, F at 0.9 Å, F at 1.3 Å, BaSn at 1.8 Å"], "other_endings": [], "bonding": "shortest distance across 1.92 Å (F–Ti, the film's atom first); contacts within 1.17 times their covalent radii and 0.7 Å of both atoms' shortest: F–Ti 8.3 per nm² at 1.92–2.46 Å, F–Co 1.4 per nm² at 2.12 Å, Ba–Sb 1.4 per nm² at 3.86 Å", "structure": {"cell_A": [[4.129, 5.84, 0.0], [-8.258, 5.84, 0.0], [0.0, 0.0, 56.0]], "symbols": "Ti Co Sb Ti Co Sb Ti Co Sb Ti Co Sb Ti Co Sb Ti Co Sb Ti Co Sb Ti Co Sb Ti Co Sb Ti Co Sb Ti Co Sb Ti Co Sb Ti Co Sb Ti Co Sb Ti Co Sb Ti Co Sb Ti Co Sb Ti Co Sb Ti Co Sb Ti Co Sb Ti Co Sb Ti Co Sb Ti Co Sb Ti Co Sb Ti Co Sb Ti Co Sb Ti Co Sb Ti Co Sb Ti Co Sb Ti Co Sb Ti Co Sb Ti Co Sb Ti Co Sb F F F Ba Sn F F F F F F Ba Sn F F F F F F Ba Sn F F F F F F Ba Sn F F F F F F Ba Sn F F F F F F Ba Sn F F F F F F Ba Sn F F F F F F Ba Sn F F F F F F Ba Sn F F F F F F Ba Sn F F F F F F Ba Sn F F F F F F Ba Sn F F F", "substrate_atoms": 99, "positions_from_the_learned_potential_A": [[-4.13, 5.75, 7.48], [-2.07, 10.14, 7.51], [-4.13, 8.65, 7.17], [-2.06, 8.76, 9.33], [-4.13, 7.25, 9.39], [-2.07, 5.84, 9.44], [-4.13, 5.83, 11.47], [-2.07, 10.21, 11.48], [-4.13, 8.75, 11.43], [-2.06, 8.76, 13.51], [-4.13, 7.3, 13.51], [-2.06, 5.84, 13.51], [-4.13, 5.84, 15.57], [-6.19, 4.38, 15.57], [-4.13, 8.76, 15.57], [-2.06, 8.76, 17.64], [-4.13, 7.3, 17.64], [-2.06, 5.84, 17.64], [-4.13, 5.84, 19.7], [-6.19, 4.38, 19.7], [-4.13, 8.76, 19.7], [-2.06, 8.76, 21.77], [-4.13, 7.3, 21.77], [-2.06, 5.84, 21.77], [-4.13, 5.82, 23.79], [-2.06, 10.21, 23.79], [-4.13, 8.75, 23.84], [-2.04, 8.78, 25.94], [-4.11, 7.26, 25.87], [-2.08, 5.84, 25.79], [-4.09, 5.68, 27.99], [-2.04, 10.19, 27.78], [-4.12, 8.62, 28.0], [-4.13, 11.59, 7.48], [2.06, 4.3, 7.51], [-0.0, 2.81, 7.17], [-6.19, 8.76, 9.33], [-0.0, 1.41, 9.39], [-6.2, 5.84, 9.44], [-4.13, 11.67, 11.47], [2.06, 4.37, 11.48], [-0.0, 2.91, 11.43], [2.06, 2.92, 13.51], [0.0, 1.46, 13.51], [-6.19, 5.84, 13.51], [0.0, 0.0, 15.57], [2.06, 4.38, 15.57], [0.0, 2.92, 15.57], [2.06, 2.92, 17.64], [0.0, 1.46, 17.64], [-6.19, 5.84, 17.64], [0.0, 0.0, 19.7], [2.06, 4.38, 19.7], [-0.0, 2.92, 19.7], [2.06, 2.92, 21.77], [0.0, 1.46, 21.77], [-6.19, 5.84, 21.77], [-4.13, 11.66, 23.82], [2.06, 4.38, 23.8], [-0.0, 2.89, 23.84], [2.05, 2.94, 25.93], [0.0, 1.39, 25.9], [-6.15, 5.85, 25.83], [-4.08, 11.55, 27.82], [2.07, 4.28, 27.73], [0.0, 2.8, 28.07], [-0.0, 5.75, 7.48], [-2.07, 4.3, 7.51], [-0.0, 8.65, 7.17], [-2.06, 2.92, 9.33], [-0.0, 7.25, 9.39], [2.06, 5.84, 9.44], [0.0, 5.83, 11.47], [-2.07, 4.37, 11.48], [-0.0, 8.75, 11.43], [-2.06, 2.92, 13.51], [0.0, 7.3, 13.51], [2.06, 5.84, 13.51], [-0.0, 5.84, 15.57], [-2.06, 4.38, 15.57], [-4.13, 2.92, 15.57], [-2.06, 2.92, 17.64], [0.0, 7.3, 17.64], [2.06, 5.84, 17.64], [-0.0, 5.84, 19.7], [-2.06, 4.38, 19.7], [-4.13, 2.92, 19.7], [-2.06, 2.92, 21.77], [0.0, 7.3, 21.77], [2.06, 5.84, 21.77], [0.01, 5.81, 23.8], [-2.07, 4.36, 23.78], [-0.0, 8.74, 23.85], [-2.07, 2.91, 25.93], [-0.02, 7.25, 25.92], [2.03, 5.85, 25.85], [-0.11, 5.73, 27.97], [-2.08, 4.3, 27.71], [0.0, 8.61, 28.08], [-3.58, 4.96, 48.83], [-5.03, 8.52, 47.88], [-6.38, 5.8, 47.56], [-2.53, 9.14, 46.91], [-2.58, 4.8, 47.2], [-3.19, 6.62, 46.58], [-4.26, 4.24, 46.21], [-0.73, 7.46, 45.68], [-5.89, 7.61, 45.39], [-6.57, 5.05, 44.71], [-3.45, 8.49, 44.37], [-4.09, 5.88, 43.96], [0.02, 7.37, 43.86], [-0.69, 9.15, 43.39], [-1.64, 6.71, 43.0], [-2.31, 4.12, 42.54], [-3.32, 10.24, 42.07], [-3.99, 7.64, 41.6], [-4.98, 5.2, 41.23], [-1.52, 8.45, 40.73], [-5.65, 6.99, 40.73], [-2.2, 5.86, 40.22], [-3.18, 3.42, 39.86], [-3.86, 9.59, 39.39], [-4.87, 6.95, 38.92], [-5.54, 4.36, 38.45], [-2.4, 7.76, 38.08], [-3.07, 5.17, 37.58], [-3.07, 9.55, 37.58], [0.38, 8.42, 37.07], [-4.73, 8.9, 36.71], [-5.41, 6.31, 36.24], [-2.28, 9.51, 35.77], [-2.98, 6.92, 35.27], [-3.94, 4.5, 34.78], [-0.55, 7.76, 34.48], [-4.66, 6.3, 34.44], [-5.37, 8.08, 33.89], [-6.29, 5.65, 33.52], [-2.84, 8.87, 33.16], [-3.9, 6.32, 32.58], [-4.57, 3.64, 31.98], [-1.24, 6.96, 31.86], [-6.22, 7.27, 31.33], [-2.18, 8.69, 31.24], [-6.91, 5.63, 29.3], [-4.3, 5.81, 29.88], [-1.85, 5.85, 29.04], [0.55, 2.04, 48.83], [-0.9, 5.6, 47.88], [-2.26, 2.88, 47.56], [1.6, 6.22, 46.91], [-6.71, 7.72, 47.2], [0.94, 3.7, 46.58], [-0.13, 1.32, 46.21], [-4.86, 10.38, 45.68], [-1.76, 4.69, 45.39], [-2.44, 2.13, 44.71], [0.68, 5.57, 44.37], [0.04, 2.96, 43.96], [-4.11, 10.29, 43.86], [3.44, 6.23, 43.39], [2.49, 3.79, 43.0], [-6.44, 7.04, 42.54], [0.81, 7.32, 42.07], [0.13, 4.72, 41.6], [-0.85, 2.28, 41.23], [2.61, 5.53, 40.73], [-1.53, 4.07, 40.73], [1.93, 2.94, 40.22], [-7.31, 6.34, 39.86], [0.27, 6.67, 39.39], [-0.74, 4.03, 38.92], [-1.41, 1.44, 38.45], [1.73, 4.84, 38.08], [1.06, 2.25, 37.58], [1.06, 6.63, 37.58], [-3.75, 11.34, 37.07], [-0.6, 5.98, 36.71], [-1.28, 3.39, 36.24], [1.84, 6.59, 35.77], [1.16, 3.96, 35.21], [0.18, 1.51, 34.83], [-4.61, 10.62, 34.53], [-0.53, 3.31, 34.43], [-1.18, 5.11, 33.92], [-2.2, 2.66, 33.59], [1.33, 5.82, 32.99], [0.17, 3.18, 32.55], [-0.27, 0.3, 31.94], [2.53, 3.97, 31.27], [-2.23, 4.55, 31.44], [2.04, 5.88, 31.19], [-2.27, 1.94, 30.85], [0.39, 5.49, 30.12], [2.78, 5.77, 29.31]], "relaxed_positions_A": [[-4.13, 5.75, 7.48], [-2.07, 10.14, 7.51], [-4.13, 8.65, 7.17], [-2.06, 8.76, 9.33], [-4.13, 7.25, 9.39], [-2.07, 5.84, 9.44], [-4.13, 5.83, 11.47], [-2.07, 10.21, 11.48], [-4.13, 8.75, 11.43], [-2.06, 8.76, 13.51], [-4.13, 7.3, 13.51], [-2.06, 5.84, 13.51], [-4.13, 5.84, 15.57], [-6.19, 4.38, 15.57], [-4.13, 8.76, 15.57], [-2.06, 8.76, 17.64], [-4.13, 7.3, 17.64], [-2.06, 5.84, 17.64], [-4.13, 5.84, 19.7], [-6.19, 4.38, 19.7], [-4.13, 8.76, 19.7], [-2.06, 8.76, 21.77], [-4.13, 7.3, 21.77], [-2.06, 5.84, 21.77], [-4.14, 5.83, 23.8], [-2.06, 10.22, 23.82], [-4.13, 8.75, 23.85], [-2.02, 8.8, 25.95], [-4.12, 7.3, 25.93], [-2.08, 5.87, 25.78], [-4.08, 5.68, 27.92], [-2.04, 10.2, 27.77], [-4.11, 8.78, 27.93], [-4.13, 11.59, 7.48], [2.06, 4.3, 7.51], [-0.0, 2.81, 7.17], [-6.19, 8.76, 9.33], [-0.0, 1.41, 9.39], [-6.2, 5.84, 9.44], [-4.13, 11.67, 11.47], [2.06, 4.37, 11.48], [-0.0, 2.91, 11.43], [2.06, 2.92, 13.51], [0.0, 1.46, 13.51], [-6.19, 5.84, 13.51], [0.0, 0.0, 15.57], [2.06, 4.38, 15.57], [0.0, 2.92, 15.57], [2.06, 2.92, 17.64], [0.0, 1.46, 17.64], [-6.19, 5.84, 17.64], [0.0, 0.0, 19.7], [2.06, 4.38, 19.7], [0.0, 2.92, 19.7], [2.06, 2.92, 21.77], [0.0, 1.46, 21.77], [-6.19, 5.84, 21.77], [-4.13, 11.67, 23.83], [2.06, 4.39, 23.83], [-0.01, 2.9, 23.85], [2.03, 2.95, 25.95], [0.0, 1.43, 25.95], [-6.16, 5.88, 25.84], [-4.05, 11.67, 27.89], [2.08, 4.28, 27.79], [-0.02, 2.9, 28.09], [-0.0, 5.75, 7.48], [-2.07, 4.3, 7.51], [-0.0, 8.65, 7.17], [-2.06, 2.92, 9.33], [-0.0, 7.25, 9.39], [2.06, 5.84, 9.44], [0.0, 5.83, 11.47], [-2.07, 4.37, 11.48], [-0.0, 8.75, 11.43], [-2.06, 2.92, 13.51], [0.0, 7.3, 13.51], [2.06, 5.84, 13.51], [0.0, 5.84, 15.57], [-2.06, 4.38, 15.57], [-4.13, 2.92, 15.57], [-2.06, 2.92, 17.64], [0.0, 7.3, 17.64], [2.06, 5.84, 17.64], [0.0, 5.84, 19.7], [-2.06, 4.38, 19.7], [-4.13, 2.92, 19.7], [-2.06, 2.92, 21.77], [0.0, 7.3, 21.77], [2.06, 5.84, 21.77], [0.01, 5.82, 23.81], [-2.06, 4.37, 23.79], [0.0, 8.74, 23.84], [-2.08, 2.93, 25.95], [-0.01, 7.26, 25.95], [2.05, 5.86, 25.88], [-0.16, 5.81, 27.95], [-2.09, 4.33, 27.71], [0.01, 8.66, 28.11], [-3.61, 5.16, 48.7], [-5.06, 8.72, 47.75], [-6.41, 6.0, 47.43], [-2.56, 9.33, 46.78], [-2.61, 4.99, 47.07], [-3.22, 6.81, 46.45], [-4.29, 4.43, 46.08], [-0.76, 7.65, 45.55], [-5.92, 7.8, 45.26], [-6.6, 5.24, 44.58], [-3.48, 8.68, 44.24], [-4.12, 6.08, 43.83], [-0.01, 7.56, 43.73], [-0.71, 9.35, 43.26], [-1.67, 6.9, 42.88], [-2.34, 4.31, 42.41], [-3.35, 10.43, 41.94], [-4.02, 7.84, 41.47], [-5.01, 5.4, 41.1], [-1.55, 8.65, 40.6], [-5.68, 7.19, 40.6], [-2.23, 6.06, 40.09], [-3.21, 3.62, 39.73], [-3.89, 9.79, 39.26], [-4.89, 7.15, 38.79], [-5.57, 4.55, 38.32], [-2.42, 7.95, 37.95], [-3.1, 5.36, 37.45], [-3.1, 9.74, 37.45], [0.35, 8.61, 36.95], [-4.76, 9.09, 36.58], [-5.43, 6.5, 36.11], [-2.31, 9.7, 35.64], [-3.01, 7.11, 35.18], [-3.97, 4.7, 34.74], [-0.58, 7.96, 34.28], [-4.67, 6.5, 34.3], [-5.4, 8.27, 33.82], [-6.31, 5.85, 33.4], [-2.88, 9.06, 33.03], [-3.9, 6.51, 32.48], [-4.58, 3.83, 32.01], [-1.29, 7.16, 31.77], [-6.23, 7.54, 31.15], [-2.14, 8.92, 31.07], [-6.97, 5.72, 29.44], [-4.35, 6.05, 29.79], [-1.9, 6.0, 29.01], [0.52, 2.24, 48.7], [-0.93, 5.8, 47.75], [-2.28, 3.08, 47.43], [1.57, 6.41, 46.78], [-6.74, 7.91, 47.07], [0.91, 3.89, 46.45], [-0.16, 1.51, 46.08], [-4.89, 10.57, 45.55], [-1.79, 4.88, 45.26], [-2.47, 2.32, 44.58], [0.65, 5.76, 44.24], [0.01, 3.16, 43.83], [-4.14, 10.48, 43.73], [3.41, 6.43, 43.26], [2.46, 3.98, 42.88], [-6.47, 7.23, 42.41], [0.78, 7.51, 41.94], [0.11, 4.92, 41.47], [-0.88, 2.48, 41.1], [2.58, 5.73, 40.6], [-1.55, 4.27, 40.6], [1.9, 3.14, 40.09], [-7.34, 6.54, 39.73], [0.24, 6.87, 39.26], [-0.76, 4.23, 38.79], [-1.44, 1.63, 38.32], [1.71, 5.03, 37.95], [1.03, 2.44, 37.45], [1.03, 6.82, 37.45], [-3.78, 11.53, 36.95], [-0.63, 6.17, 36.58], [-1.3, 3.58, 36.11], [1.82, 6.78, 35.64], [1.14, 4.15, 35.15], [0.17, 1.72, 34.77], [-4.62, 10.8, 34.31], [-0.53, 3.52, 34.3], [-1.21, 5.31, 33.83], [-2.21, 2.86, 33.5], [1.28, 6.05, 32.98], [0.19, 3.43, 32.46], [-0.34, 0.68, 31.91], [2.62, 4.24, 31.47], [-2.24, 4.73, 31.29], [1.99, 6.09, 31.16], [-2.45, 2.13, 30.86], [0.35, 5.54, 30.18], [2.71, 5.91, 29.3]], "largest_force_eV_per_A": 0.126}, "notes_on_the_results": {"warnings": ["Alone, the slab of TiCoSb has states deep in its gap, as a face that isn't fully reconstructed does. Its bare levels, the dipole and the work may therefore be far from a real surface's, and so may the line-up where the crystals hardly bond.", "The joined cell has rearranged, moving an atom of F in BaSnF₆ by 3.1 Å, and another search could end elsewhere.", "The crystals have begun to react or mix, and the values include that. These atoms have lost at least half of their shortest bonds to their own crystal, and are bonded to the other: 3 F of BaSnF₆ (from Sn to Ti)."]}, "run_times": ["structure search with the learned potential PET-MAD and D3 (195 atoms): 662 s on 16 vCPUs (AMD EPYC).", "r²SCAN+rVV10 potentials and edges of a bulk crystal in our DFT code, 2 runs (3 to 8 atoms): 6 to 10 s each on 16 vCPUs (AMD EPYC, Intel Xeon).", "HSE06 band edges of a bulk crystal in our DFT code, 2 runs (3 to 8 atoms): 8 to 9 s each on 16 vCPUs (AMD EPYC).", "r²SCAN+rVV10 relaxation of a slab in our DFT code, 3 runs (96 to 195 atoms): 54 to 1,501 s each on 16 vCPUs (AMD EPYC).", "r²SCAN+rVV10 single point of a slab in our DFT code, 3 runs (96 to 195 atoms): 72 to 304 s each on 16 vCPUs (AMD EPYC)."]}